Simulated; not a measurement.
{"formula": "Sr5As3F", "space_group": "I4/mcm", "property": "Bader charges", "method": {"name": "r²SCAN+rVV10, with Bader's analysis of the density", "program": "our DFT code", "known_error": "In our tests on over 100 crystals, our DFT code's and VASP's mean charges of an element differed by 0.01 e in the median, and by about 0.3 e at most, in perchlorates, where our DFT code's match a calculation with all the electrons."}, "notes": ["Sites are numbered by element in the order of the structure's list, and are given only where an element's atoms differ by 0.05 e or more.", "A Bader charge is not an oxidation state: in a salt it's usually smaller, and in an alloy it also counts how the atoms share the space.", "Our own script averages the atoms' charges, and gives any maximum of the density on a bond between two like atoms of a non-metal or metalloid to those atoms.", "The remaining notes are on the crystal's structure and ground state.", "The gap in r²SCAN+rVV10 is typically 20 to 30% too narrow, by our tests."], "structure": {"cell": {"a": 8.471, "c": 14.182}, "sites": [["Sr", "4c", 0, 0, 0], ["Sr", "16l", 0.1532, 0.6532, 0.1377], ["As", "4a", 0, 0, 0.25], ["As", "8h", 0.3456, 0.8456, 0], ["F", "4b", 0, 0.5, 0.25]], "relaxed_in": "r²SCAN+rVV10", "starting_structure": "a guess, made by putting other elements into another crystal's structure, and relaxing or resizing it with learned potentials"}, "values": {"mean_charges_e": {"Sr": 1.41, "As": -2.05, "F": -0.9}, "charges_of_unlike_sites_e": {"Sr1": 1.36, "Sr2": 1.42, "As1": -2.11, "As2": -2.03}, "mean_basin_volumes_Å3": {"Sr": 20.6, "As": 45.3, "F": 15.6}}, "ground_state": {"method": "r²SCAN+rVV10", "program": "our DFT code", "energy_above_hull_meV_per_atom": 0, "magnetic_order": "none"}, "run_times": {"this_property": ["Our DFT code, r²SCAN+rVV10 single point with Bader charges (18 atoms, 75 k-points): 34 s on 4 vCPUs (AMD EPYC)."]}}